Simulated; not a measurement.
{"material": "P-3m1 Sc₂C(01-11) on F-43m CdTe(100)", "family": "metals on semiconductors and insulators", "design": {"substrate": "CdTe", "film": "Sc2C", "fit": 1}, "method": "One abrupt interface between two stoichiometric slabs in vacuum, at 0 K, with the film strained to the substrate. Indices are on the axes of each space group's standard setting. Each crystal was relaxed beforehand in r²SCAN+rVV10 in VASP. The learned potential PET-MAD ranked its faces and endings, and with D3 chose the arrangement, and but for magnetic metals and some other magnets set the film's thinning and inner displacements and each slab's far face, which DFT holds as they are. r²SCAN+rVV10 in our DFT code (PAW, 480 eV, dipole correction) relaxed up to 6 Å on each side of the interface, and the same atoms of each slab alone, for up to three pairs of endings. The values are those of the pair with the highest work of separation less the cost of its two cuts, which is the potential's less what the bare slabs gain in DFT. Band edges are those of the unstrained bulk crystals in HSE06, plus any spin–orbit shift from r²SCAN in VASP, lined up by the atoms' potentials in each slab's middle, and followed to the interface along any field there.", "check_against_measurements": {"summary": "The barriers were compared with published measurements on 249 pairs, whatever face was measured and with a pair's two barriers related by its measured gap, and were 0.45 eV off for electrons and 0.53 for holes (root mean square), with the largest misses on wide gaps. Their differences between two substrates under one metal beat predicting none, though for electrons only narrowly without the gaps of over 5 eV, but those between two metals on one substrate didn't: they were 0.44 eV off against 0.38, though 70% of those measured at 0.2 eV or more had the right sign. The works were compared with those of 62 pairs, mostly from liquid drops on ceramics or glass and then raised by 28% (the median by which the solid metals' calculated surface energies exceed their liquids' measured surface tensions), and were 0.76 J/m² too high on average, most of all on nitrides, SiC and diamond, and their differences were worse than predicting none (1.04 against 0.54 J/m²). The dipole is unchecked. Where two metals' barriers were calculated to differ by 0.65 eV or more, the measured difference was typically a third of that, so a ranking of metals is the calculation's, and may not hold in real contacts. The 25 electron barriers that were calculated at 0.6 eV or less, with 1.5 eV or more for holes, were 0.5 eV too low on average. About a fifth of the library was added after this comparison: most of its magnets, ordered alloys and semimetals, every crystal of over 24 atoms, and those with Pr, Nd or a noble gas. Eleven electron barriers with those metals, seven of them Cr's, were then 0.77 eV off, or 0.43 without Cr on BN, which was 2.2 eV too low. Three more were stopped unfinished.", "properties": {"electron barrier": {"bar": "missed, with an error in a change of substrate of 0.63 eV, against a bar of 0.40 and 1.31 for predicting no change", "least_change_taken_as_resolved": "0.65 eV"}, "hole barrier": {"bar": "missed, with an error in a change of substrate of 0.80 eV, against a bar of 0.40 and 1.71 for predicting no change", "least_change_taken_as_resolved": "0.8 eV"}}, "failed": {"a barrier's change between two metals on one substrate": "an error of 0.44 eV, against a bar of 0.40 and 0.38 for predicting no change", "work of separation": "an error in a change of 1.04 J/m², against a bar of 0.45 and 0.54 for predicting no change"}}, "known_limit": "Against measurements of liquid metals on crystals with a gap, this method's works of separation did worse than predicting no change. They are those of ideal, clean faces, and can be many times the measured ones, above all on diamond, SiC and nitrides. Our DFT code often warns that a k-mesh, which is shifted off Γ, lacks the crystal's symmetry. For 107 bulk crystals with that warning, the HSE06 gaps were within 0.1 eV of VASP's. Its effect on the slabs is untested.", "warnings": ["Nothing tests how far the two crystals would react in time, or whether this interface could be grown. Other faces, endings or oxygen contents can give very different values."], "caution": "Some of these results are doubtful; see the notes after them.", "substrate": {"formula": "CdTe", "space_group": "F-43m", "lattice_lengths_A": [6.527, 6.527, 6.527], "face": "(100)", "cells_in_the_ending": 2, "outer_planes_before_relaxing": "Cd, Te₂ at 1.6 Å", "on_the_relaxed_bare_face": "each element's outermost atom lies at a depth of 0.0 Å for Cd and 0.0 Å for Te", "hse06_gap_eV": 1.29, "r2scan_rvv10_gap_without_spin_orbit_coupling_eV": 1.17, "spin_orbit_coupling_included": true, "bare_ionisation_energy_eV": 5.3, "bare_electron_affinity_eV": 4.01}, "film": {"formula": "Sc2C", "space_group": "P-3m1", "lattice_lengths_A": [3.322, 3.322, 5.645], "face": "(01-11)", "cells_in_the_ending": 1, "outer_planes_before_relaxing": "ScC, Sc at 0.6 Å, ScC at 2.7 Å", "on_the_relaxed_bare_face": "each element's outermost atom lies at a depth of 0.0 Å for Sc and 0.2 Å for C", "note": "The lattice lengths are the unstrained crystal's, and the bare levels the strained film's.", "bare_work_function_eV": 3.1}, "fit": "4 cells of Sc₂C(01-11) on 4 of CdTe(100), with [2-1-10] along [001], in 85.2 Å² and 116 atoms; the film is strained by +3.0% and −1.8% in the plane and −0.5% along its normal", "values": {"electron_barrier_eV": 0.41, "hole_barrier_eV": 0.88, "work_of_separation_J_per_m2": 1.28, "shortest_distance_across_A": 2.82, "interface_dipole_eV": -1.32}, "standard_errors": {}, "definitions": {"electron_barrier_eV": "The substrate's conduction edge less the Fermi level.", "hole_barrier_eV": "The Fermi level less the substrate's valence edge.", "work_of_separation_J_per_m2": "The energy to part the interface into two relaxed slabs, with the film still strained.", "shortest_distance_across_A": "The shortest distance between an atom of the substrate and one of the film.", "interface_dipole_eV": "How far joining raises the film's levels against the substrate's, from where a common vacuum level puts them."}, "search": ["the learned potential PET-MAD, with D3's dispersion, relaxed 32 placings of 2 pairs of endings, and has a work of separation of 1.32 J/m² for this one", "CdTe(100) is made neutral by a partly filled outer plane, and ends, before relaxing and in 2 cells of its face, in Cd, Te₂ at 1.6 Å", "Sc₂C ends, before relaxing and in one cell of its face, in ScC, Sc at 0.6 Å, ScC at 2.7 Å"], "other_endings": ["in the same DFT with CdTe ending in Te, Cd₂ at 1.6 Å, which ranks 0.08 J/m² behind: electron barrier 0.66 eV, hole barrier 0.63 eV, dipole −2.52 eV and work of separation 1.45 J/m², with a bare ionisation energy of 6.25 eV for CdTe and C–Cd nearest across (its joined cell's furthest atom, of Cd, moved 1.32 Å; less sure, for a rearranged joined cell and the start of a reaction or of mixing)"], "bonding": "shortest distance across 2.82 Å (Sc–Te, the film's atom first); contacts within 1.17 times their covalent radii and 0.7 Å of both atoms' shortest: Sc–Te 14.1 per nm² at 2.82–3.26 Å, Sc–Cd 9.4 per nm² at 2.91–3.33 Å", "structure": {"cell_A": [[4.615, 4.615, 0.0], [-9.23, 9.23, 0.0], [0.0, 0.0, 46.08]], "symbols": "Cd Te Te Cd Cd Te Te Cd Cd Te Te Cd Cd Te Te Cd Cd Te Te Cd Cd Te Te Cd Cd Te Te Cd Cd Te Te Cd Cd Te Te Cd Cd Te Te Cd Cd Te Te Cd Cd Te Te Cd Cd Te Te Cd Cd Te Te Cd Sc C Sc Sc C Sc Sc C Sc Sc C Sc Sc C Sc Sc C Sc Sc C Sc Sc C Sc Sc C Sc Sc C Sc Sc C Sc Sc C Sc Sc C Sc Sc C Sc Sc C Sc Sc C Sc Sc C Sc Sc C Sc Sc C Sc Sc C Sc", "substrate_atoms": 56, "positions_from_the_learned_potential_A": [[-6.93, 11.53, 6.84], [-0.32, 2.31, 6.88], [0.32, 6.92, 6.87], [-4.61, 4.62, 8.55], [0.0, 4.62, 8.56], [2.31, 4.6, 10.2], [-2.31, 4.63, 10.2], [-2.31, 6.92, 11.83], [-2.31, 2.31, 11.83], [0.0, 2.31, 13.46], [-0.0, 6.92, 13.46], [-9.23, 9.23, 15.09], [0.0, 4.62, 15.09], [2.31, 4.62, 16.72], [-2.31, 4.62, 16.72], [-2.31, 6.92, 18.35], [-2.31, 2.31, 18.35], [-0.0, 2.31, 19.99], [-0.0, 6.92, 19.99], [-9.23, 9.23, 21.62], [0.0, 4.62, 21.62], [2.33, 4.55, 23.3], [-2.32, 4.72, 23.22], [-6.56, 11.6, 25.09], [-2.09, 2.34, 24.65], [0.1, 2.69, 26.35], [1.16, 7.59, 27.26], [-0.98, 5.27, 27.08], [-2.31, 6.92, 6.84], [-4.94, 6.93, 6.88], [-4.3, 11.54, 6.87], [0.0, 0.0, 8.55], [-4.62, 9.23, 8.56], [-2.31, 9.22, 10.2], [-6.92, 9.25, 10.2], [-6.92, 11.54, 11.83], [-6.92, 6.92, 11.83], [-4.62, 6.92, 13.46], [-4.62, 11.54, 13.46], [-4.62, 4.62, 15.09], [-4.62, 9.23, 15.09], [-2.31, 9.23, 16.72], [-6.92, 9.23, 16.72], [-6.92, 11.54, 18.35], [-6.92, 6.92, 18.35], [-4.62, 6.92, 19.99], [-4.62, 11.54, 19.99], [-4.62, 4.62, 21.62], [-4.62, 9.23, 21.62], [-2.27, 9.13, 23.3], [-6.94, 9.35, 23.25], [-1.99, 6.91, 25.09], [-6.79, 6.93, 24.65], [-4.54, 7.38, 26.26], [-3.4, 12.2, 27.31], [-5.55, 9.95, 27.04], [-5.84, 6.71, 39.24], [-0.22, 1.08, 39.01], [-7.19, 10.37, 38.87], [-0.23, 1.1, 36.77], [-7.19, 10.37, 36.62], [-7.24, 8.12, 36.39], [-7.28, 10.47, 34.37], [-7.33, 8.21, 34.09], [-5.09, 8.27, 33.81], [-7.53, 8.16, 31.81], [-5.33, 8.17, 31.57], [0.82, 2.77, 31.48], [-5.39, 7.92, 29.27], [-3.17, 7.88, 29.33], [0.84, 0.89, 28.57], [2.23, 5.56, 39.24], [-1.37, 9.16, 39.01], [-3.73, 4.6, 38.87], [-1.38, 9.18, 36.77], [-3.73, 4.6, 36.62], [0.83, 6.97, 36.39], [-3.82, 4.7, 34.37], [0.74, 7.06, 34.09], [-1.63, 2.5, 33.81], [0.8, 7.23, 31.83], [-1.52, 2.74, 31.55], [-5.35, 5.83, 31.47], [-1.27, 2.79, 29.24], [1.16, 2.89, 29.38], [-1.04, 7.95, 29.02], [-3.54, 9.02, 39.24], [2.09, 3.39, 39.01], [-4.89, 12.68, 38.87], [2.08, 3.41, 36.77], [-4.88, 12.68, 36.62], [-4.94, 10.43, 36.39], [-4.97, 12.77, 34.37], [-5.03, 10.52, 34.09], [-2.78, 10.57, 33.81], [-5.21, 10.47, 31.79], [-3.0, 10.47, 31.6], [3.15, 5.09, 31.44], [-3.03, 10.17, 29.32], [-5.46, 5.51, 29.35], [-5.97, 12.26, 28.88], [-0.08, 3.25, 39.24], [-3.68, 6.85, 39.01], [-1.42, 6.91, 38.87], [-3.69, 6.87, 36.77], [-1.42, 6.91, 36.62], [-1.47, 4.66, 36.39], [-1.51, 7.01, 34.37], [-1.56, 4.75, 34.09], [0.68, 4.81, 33.81], [-1.5, 4.95, 31.75], [0.81, 5.03, 31.6], [-3.08, 8.12, 31.49], [1.09, 5.08, 29.31], [3.38, 5.19, 29.28], [-3.5, 5.83, 28.51]], "relaxed_positions_A": [[-6.93, 11.53, 6.84], [-0.32, 2.31, 6.88], [0.32, 6.92, 6.87], [-4.61, 4.62, 8.55], [0.0, 4.62, 8.56], [2.31, 4.6, 10.2], [-2.31, 4.63, 10.2], [-2.31, 6.92, 11.83], [-2.31, 2.31, 11.83], [0.0, 2.31, 13.46], [0.0, 6.92, 13.46], [-9.23, 9.23, 15.09], [0.0, 4.62, 15.09], [2.31, 4.62, 16.72], [-2.31, 4.62, 16.72], [-2.31, 6.92, 18.35], [-2.31, 2.31, 18.35], [0.0, 2.31, 19.99], [0.0, 6.92, 19.99], [-9.23, 9.23, 21.62], [0.0, 4.62, 21.62], [2.33, 4.51, 23.29], [-2.34, 4.72, 23.19], [-6.57, 11.55, 25.15], [-2.1, 2.33, 24.6], [0.06, 2.77, 26.3], [1.17, 7.62, 27.3], [-0.95, 5.33, 27.13], [-2.31, 6.92, 6.84], [-4.94, 6.93, 6.88], [-4.3, 11.54, 6.87], [0.0, 0.0, 8.55], [-4.62, 9.23, 8.56], [-2.31, 9.22, 10.2], [-6.92, 9.25, 10.2], [-6.92, 11.54, 11.83], [-6.92, 6.92, 11.83], [-4.62, 6.92, 13.46], [-4.62, 11.54, 13.46], [-4.62, 4.62, 15.09], [-4.62, 9.23, 15.09], [-2.31, 9.23, 16.72], [-6.92, 9.23, 16.72], [-6.92, 11.54, 18.35], [-6.92, 6.92, 18.35], [-4.62, 6.92, 19.99], [-4.62, 11.54, 19.99], [-4.62, 4.62, 21.62], [-4.62, 9.23, 21.62], [-2.27, 9.12, 23.3], [-6.95, 9.35, 23.22], [-1.99, 6.88, 25.13], [-6.69, 6.94, 24.61], [-4.52, 7.51, 26.26], [-3.34, 12.24, 27.38], [-5.48, 10.04, 27.13], [-5.77, 6.66, 39.31], [-0.14, 1.03, 39.08], [-7.11, 10.32, 38.94], [-0.15, 1.05, 36.84], [-7.11, 10.32, 36.68], [-7.16, 8.07, 36.46], [-7.2, 10.41, 34.43], [-7.25, 8.16, 34.16], [-5.01, 8.21, 33.88], [-7.46, 8.12, 31.88], [-5.27, 8.13, 31.63], [0.85, 2.73, 31.48], [-5.35, 7.93, 29.27], [-3.15, 7.91, 29.34], [0.81, 0.95, 28.51], [2.31, 5.5, 39.31], [-1.29, 9.11, 39.08], [-3.65, 4.55, 38.94], [-1.3, 9.13, 36.84], [-3.65, 4.55, 36.68], [0.91, 6.91, 36.46], [-3.74, 4.64, 34.43], [0.82, 7.01, 34.16], [-1.55, 2.44, 33.88], [0.86, 7.19, 31.9], [-1.47, 2.7, 31.61], [-5.28, 5.81, 31.46], [-1.26, 2.8, 29.25], [1.14, 2.9, 29.38], [-1.02, 8.0, 29.03], [-3.46, 8.96, 39.31], [2.17, 3.34, 39.08], [-4.81, 12.62, 38.94], [2.16, 3.36, 36.84], [-4.8, 12.63, 36.68], [-4.86, 10.37, 36.46], [-4.89, 12.72, 34.43], [-4.95, 10.47, 34.16], [-2.7, 10.52, 33.88], [-5.14, 10.42, 31.85], [-2.94, 10.43, 31.65], [3.18, 5.06, 31.43], [-3.0, 10.19, 29.35], [-5.44, 5.57, 29.33], [-5.96, 12.28, 28.92], [0.0, 3.19, 39.31], [-3.6, 6.8, 39.08], [-1.35, 6.86, 38.94], [-3.61, 6.82, 36.84], [-1.34, 6.86, 36.68], [-1.4, 4.6, 36.46], [-1.43, 6.95, 34.43], [-1.48, 4.7, 34.16], [0.76, 4.75, 33.88], [-1.44, 4.9, 31.82], [0.86, 5.0, 31.65], [-3.02, 8.1, 31.49], [1.08, 5.07, 29.33], [3.36, 5.22, 29.26], [-3.46, 5.87, 28.49]], "largest_force_eV_per_A": 0.023}, "notes_on_the_results": {"warnings": ["CdTe's bare levels, and so the dipole, are those of its partly filled plane, and may be far from a real surface's. So may the line-up, where the crystals hardly bond.", "The joined cell has rearranged, moving an atom of Te in CdTe by 1.7 Å, and another search could end elsewhere.", "Alone, the slab of CdTe has rearranged, moving an atom of Cd by 1.6 Å. Its bare levels are that slab's, and the work is measured against it."]}, "run_times": ["structure search with the learned potential PET-MAD and D3 (116 atoms): 254 s on 16 vCPUs (AMD EPYC).", "r²SCAN+rVV10 potentials and edges of a bulk crystal in our DFT code (2 atoms): 4 s on 16 vCPUs (AMD EPYC).", "HSE06 band edges of a bulk crystal in our DFT code (2 atoms): 9 s on 16 vCPUs (AMD EPYC).", "r²SCAN+rVV10 relaxation of a slab in our DFT code, 5 runs (56 to 116 atoms): 62 to 1,031 s each on 16 vCPUs (AMD EPYC, Intel Xeon).", "r²SCAN+rVV10 single point of a slab in our DFT code, 2 runs (116 atoms): 341 to 618 s each on 60 vCPUs (Intel Xeon).", "r²SCAN+rVV10 single point of a slab in our DFT code, 3 runs (56 to 60 atoms): 107 to 365 s each on 16 vCPUs (Intel Xeon)."]}